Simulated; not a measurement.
{"formula": "FrHgAs", "space_group": "P6_3/mmc", "property": "orbital make-up of the electronic states", "method": {"name": "r²SCAN+rVV10, with Löwdin's projections of the states", "program": "our DFT code", "known_error": "In our tests on 61 crystals, our DFT code and VASP agreed within 0.05 eV on a centre and 1 point on a share nine times in ten, but another choice of orbitals often changes a share by 10 to 60% of itself, and typically moves a centre by 0.1 eV, or by 0.3 for an early metal's d and 0.7 for a metal's p."}, "notes": ["Our DFT code projects the states on free atoms' orbitals, made orthogonal by Löwdin's method, and our own script averages over energy, so counts and shares are approximate.", "A shell's centre is the mean energy of the middle 80% of its filled states, over all its element's atoms, and its marks are the means around their 10% and 90% points. Its count includes its share of the bonds, so a formally empty shell has one too.", "Energies are from the Fermi level, and states are counted down to −17 eV. A shell may have gaps between its marks, so its centre is a mean and needn't be a level. Weight in a distant band can pull a mark far out, and the centre too.", "Densities of states are of both spins, and are converged to about 5%, except beside narrow peaks and in dips. Those at the Fermi level are averaged over about 0.1 eV, so beside a steep edge they take in its tail.", "The empty d shell of Fr isn't projected on, though those of Ca, Sr and Ba are. So the other atoms' figures take in part of that weight, and can read up to about a fifth higher than they would beside one of those three.", "The rest of the states lies in shells that aren't named, such as most elements' outer s, or in no orbital, as between the atoms. Most metals' empty p shells aren't projected on, so their neighbours' counts and shares take in part of that weight.", "These states are calculated without spin–orbit coupling, which would split Hg 5d.", "The remaining notes are on the crystal's structure and ground state.", "Nearly all the compounds of Fr from which the hull is built are copies of like elements' compounds, so a missing competing phase is likelier than usual.", "The ground state's two gaps alone don't show whether spin–orbit coupling has inverted the bands."], "caution": "The crystal's structure or ground state is in some doubt; see the notes after the results.", "structure": {"cell": {"a": 4.585, "c": 11.655}, "sites": [["Fr", "2a", 0, 0, 0], ["Hg", "2c", "1/3", "2/3", 0.25], ["As", "2d", "1/3", "2/3", 0.75]], "relaxed_in": "r²SCAN+rVV10", "starting_structure": "a guess, made by putting other elements into another crystal's structure, with its cell estimated from like compounds, by learned potentials and a fit to DFT's volumes"}, "values": {"filled_shells": {"Hg 5d": {"electrons_per_atom": 9.9, "centre_eV": -7.41, "lower_mark_eV": -8.0, "upper_mark_eV": -6.8}, "As 4s": {"electrons_per_atom": 1.9, "centre_eV": -10.46, "lower_mark_eV": -11.4, "upper_mark_eV": -5.3}, "As 4p": {"electrons_per_atom": 4.4, "centre_eV": -2.0, "lower_mark_eV": -6.3, "upper_mark_eV": -0.7}}, "states_at_the_fermi_level_per_eV_per_atom": 0.035, "mean_states_per_eV_per_atom_in_ranges_from_the_fermi_level": {"−1.5 to 0 eV": 0.54, "−0.3 to 0 eV": 0.11, "0 to 0.3 eV": 0.016, "0 to 1.5 eV": 0.16}, "shares_at_the_fermi_level_percent": {"As 4p": 81, "Hg 5d": 9, "the rest": 10}, "states_at_the_fermi_level_per_eV_per_atom_of_its_element": {"Hg 5d": 0.009, "As 4s": 0.0, "As 4p": 0.085}}, "ground_state": {"method": "r²SCAN+rVV10", "program": "our DFT code", "energy_above_hull_meV_per_atom": 0, "magnetic_order": "none"}, "notes_on_the_results": {"notes": ["Within 1.5 eV of the Fermi level the density of states, per eV and atom and averaged over about 0.1 eV, is highest (1.14) at −1.05 eV. It stays above half of that from −1.33 to −0.63 eV. Within 1.5 eV of the Fermi level it is lowest (0.014) at +0.10 eV.", "The remaining notes are on the crystal's structure and ground state.", "The ground state's bands, in r²SCAN+rVV10, touch or overlap only slightly, and that functional can close a real gap."]}, "run_times": {"this_property": ["Our DFT code, r²SCAN+rVV10 single point with density of states (6 atoms, 243 k-points, 1,734-point k-mesh for the density of states): 25 s on 16 vCPUs (Intel Xeon)."]}}